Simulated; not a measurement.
{"formula": "Ca2Te3O8", "space_group": "P-1", "property": "band gap", "method": {"name": "HSE06, without phonons or spin–orbit coupling, but for the values that name the coupling", "program": "dft", "known_error": "In our tests on crystals other than halides to which it gave 4 to 6 eV, HSE06 missed 14 measured band gaps by 0.4 eV on average, nearly always too narrow, and 28 edges of absorption by as much, either way."}, "notes": ["The change that spin–orbit coupling makes to the gap is from HSE06 made self-consistent with it.", "Coordinates of k are in the reciprocal axes of the conventional cell."], "caution": "The crystal's structure or ground state is in some doubt; see the notes after the results.", "values": {"band_gap_eV": 4.34, "gap_type": "indirect", "valence_top_at": "zone-boundary point k = (0.5, 0, −0.5)", "conduction_bottom_at": "zone-boundary point k = (−0.5, 0.5, 0.5)", "least_direct_gap_eV": 4.38, "least_direct_gap_at": "zone-boundary point k = (0.5, 0, −0.5)", "band_gap_with_spin_orbit_eV": 4.32, "least_direct_gap_with_spin_orbit_eV": 4.36}, "structure": {"cell": {"a": 5.566, "b": 8.697, "c": 8.856, "alpha": 90.56, "beta": 98.06, "gamma": 97.59}, "sites": [["Ca", "2i", 0.2238, 0.3495, 0.0379], ["Ca", "2i", 0.2584, 0.5283, 0.6435], ["Te", "2i", 0.2495, 0.1821, 0.4279], ["Te", "2i", 0.3068, 0.931, 0.8402], ["Te", "2i", 0.3165, 0.7063, 0.2247], ["O", "2i", 0.0075, 0.0402, 0.2858], ["O", "2i", 0.0307, 0.566, 0.1845], ["O", "2i", 0.0411, 0.3217, 0.4706], ["O", "2i", 0.1796, 0.7559, 0.9358], ["O", "2i", 0.3081, 0.0921, 0.982], ["O", "2i", 0.3985, 0.2848, 0.2756], ["O", "2i", 0.4465, 0.6446, 0.4244], ["O", "2i", 0.4882, 0.4187, 0.8613]], "relaxed_in": "r²SCAN", "starting_structure": "a guess, made by putting other elements into another crystal's structure, and relaxing or resizing it with learned potentials"}, "ground_state": {"method": "r²SCAN", "program": "dft", "energy_above_hull_meV_per_atom": 18, "band_gap_eV": 3.56, "band_gap_with_spin_orbit_eV": 3.54, "magnetic_order": "none"}, "notes_on_the_results": {"notes": ["The remaining notes are on the crystal's structure and ground state.", "Another structure of this formula, one built by analogy with a form of Pb₂Te₃O₈, in space group Cmcm, lies 14 meV per atom below the crystal."]}, "run_times": {"this_property": ["HSE06 single point with band energies, 2 runs (26 atoms): 22 s (12 k-points, bands at 2 k-points) and 30 s (18 k-points, bands at 7 k-points) on 16 vCPUs (AMD EPYC).", "HSE06+SOC single point with band energies (26 atoms, 12 k-points, bands at 2 k-points): 82 s on 32 vCPUs (AMD EPYC).", "Together these used 58 vCPU-minutes."]}}